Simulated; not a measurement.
{"formula": "K2SrSn4", "space_group": "C2/c", "property": "orbital make-up of the electronic states", "method": {"name": "r²SCAN, with Löwdin's projections of the states", "program": "our DFT code", "known_error": "In our tests on 61 crystals, our DFT code and VASP agreed within 0.05 eV on a centre and 1 point on a share nine times in ten, but another choice of orbitals often changes a share by 10 to 60% of itself, and typically moves a centre by 0.1 eV, or by 0.3 for an early metal's d and 0.7 for a metal's p."}, "notes": ["Our DFT code projects the states on free atoms' orbitals, made orthogonal by Löwdin's method, and our own script averages over energy, so counts and shares are approximate.", "A shell's centre is the mean energy of the middle 80% of its filled states, over all its element's atoms, and its marks are the means around their 10% and 90% points. Its count includes its share of the bonds, so a formally empty shell has one too.", "Energies are from the Fermi level, and states are counted down to −17 eV. A shell may have gaps between its marks, so its centre is a mean and needn't be a level. Weight in a distant band can pull a mark far out, and the centre too.", "Densities of states are of both spins, and are converged to about 5%, except beside narrow peaks and in dips. Those at the Fermi level are averaged over about 0.1 eV, so beside a steep edge they take in its tail.", "The empty d shell of K isn't projected on, though those of Ca, Sr and Ba are. So the other atoms' figures take in part of that weight, and can read up to about a fifth higher than they would beside one of those three.", "The rest of the states lies in shells that aren't named, such as most elements' outer s, or in no orbital, as between the atoms. Most metals' empty p shells aren't projected on, so their neighbours' counts and shares take in part of that weight.", "The empty d shell of Sr is projected on for the shares, and not for the counts.", "The d shell of Sr is wide enough to take in part of the neighbours' states, so its weight at the Fermi level can be too high.", "These states are calculated without spin–orbit coupling, which would split Sn 5p."], "caution": "The crystal's structure or ground state is in some doubt; see the notes after the results.", "structure": {"cell": {"a": 20.677, "b": 6.868, "c": 6.79, "beta": 96.24}, "sites": [["K", "8f", 0.1995, 0.0567, 0.1657], ["Sr", "4e", 0, 0.268, 0.25], ["Sn", "8f", 0.0707, 0.2239, 0.782], ["Sn", "8f", 0.1428, 0.4751, 0.527]], "relaxed_in": "r²SCAN", "starting_structure": "a guess, made by putting other elements into another crystal's structure, and relaxing or resizing it with learned potentials"}, "values": {"filled_shells": {"K 3p": {"electrons_per_atom": 6.0, "centre_eV": -15.58, "lower_mark_eV": -15.8, "upper_mark_eV": -15.5}, "Sn 5s": {"electrons_per_atom": 1.6, "centre_eV": -7.05, "lower_mark_eV": -9.3, "upper_mark_eV": -3.2}, "Sn 5p": {"electrons_per_atom": 3.0, "centre_eV": -2.2, "lower_mark_eV": -6.3, "upper_mark_eV": -0.8}}, "states_at_the_fermi_level_per_eV_per_atom": 0.12, "mean_states_per_eV_per_atom_in_ranges_from_the_fermi_level": {"−1.5 to 0 eV": 0.48, "−0.3 to 0 eV": 0.1, "0 to 0.3 eV": 0.18, "0 to 1.5 eV": 0.38}, "shares_at_the_fermi_level_percent": {"Sn 5p": 71, "Sr 4d": 12, "Sn 5s": 9, "the rest": 8}, "states_at_the_fermi_level_per_eV_per_atom_of_its_element": {"Sr 4d": 0.098, "Sn 5s": 0.019, "Sn 5p": 0.15}}, "ground_state": {"method": "r²SCAN", "program": "our DFT code", "energy_above_hull_meV_per_atom": 55, "magnetic_order": "none"}, "notes_on_the_results": {"notes": ["Within 1.5 eV of the Fermi level the density of states, per eV and atom and averaged over about 0.1 eV, is highest (0.85) at −1.25 eV. It stays above half of that from −2.38 to −0.53 eV, which reaches beyond those 1.5 eV. Within 1.5 eV of the Fermi level it is lowest (0.070) at −0.05 eV.", "The remaining notes are on the crystal's structure and ground state.", "The ground state's bands, in r²SCAN, touch or overlap only slightly, and that functional can close a real gap."]}, "run_times": {"this_property": ["Our DFT code, r²SCAN single point with density of states, 2 runs (14 atoms, 6×6×6 k-mesh, 10×10×10 k-mesh for the density of states): 2.0 to 4.1 min each on 16 vCPUs (Intel Xeon).", "Of these, the runs added for the analysis of the shells (methods run: r²SCAN) used 33 vCPU-minutes.", "Of these, the runs added for the analysis of the Fermi level (methods run: r²SCAN) used 65 vCPU-minutes.", "A calculation may also rest on runs that weren't added for it."]}}